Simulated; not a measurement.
{"property": "segregation of a dopant, solute or vacancy to a planar fault", "host": "AlAs", "host_structure": "zinc-blende", "fault": "antiphase boundary on (1 1 0)", "guest": "C on a site of Al, at a charge of +1", "series": ["Guests on sites of Al at the antiphase boundary on (1 1 0) in zinc-blende AlAs"], "definition": "A segregation energy is that of the cell with the guest at a site, less that with it at the reference, 9.1 Å from the fault's middle. A negative one means that the fault binds the guest. The two elements change places across the boundary, so that as built like atoms bond, as many of each. As the clean fault relaxed, its two sides moved 0.4 Å sideways from the ideal structure's. The cell has a uniform background of opposite charge, and no free carriers. The record is for this charge alone, which needn't be the stable one.", "method": "r²SCAN, with plane waves and PAW, in a fixed periodic cell of 216 sites, in which the faults lie 18 Å apart and the guest 11.4 Å from its images. The learned potential PET-MAD, which knows no charge, relaxed 20 starts, with the guest or its neighbours pushed off each site. r²SCAN relaxed every atom, from each ideal site, shaken and without symmetry. The plane waves faded out smoothly about a cutoff of 390 eV, with Gaussian smearing of 0.01 eV, and energies are taken to zero width. The k-mesh was 2×2×1, shifted off Γ. The DFT code's search for lower electronic states ran on each final structure, and included magnetic ones. HSE06 and PBEsol repeated the main sites as single points on r²SCAN's structures, at 390 and 390 eV. The structures were scaled by 0.999 for PBEsol, which brings the pure host to that functional's own volume. There is no spin–orbit coupling, and no vibration or temperature. Neighbours are listed out to 3.00 Å, or to 1.22 times the nearest one's distance if that is more.", "known_errors": "No segregation energy has been checked against a measurement. Wider or longer cells moved ten guests' energies by 0.003 eV (3%) on average, and at most by 0.019. A search with about three times the starts, and harder shakes, changed one of 32 cases drawn at random by over 0.01 eV: an interstitial H, by 0.08. None of those guests had a lone pair.", "doubts": ["Some of these results are doubtful; see the notes after them."], "segregation_energy_on_the_site_nearest_the_fault's_middle_eV": {"r2SCAN": -1.666, "HSE06": -1.574, "PBEsol": -1.443}, "agreement": "The methods agree on the sign. They span 0.223, or 14% of their mean size.", "sites": [{"height_ang": -0.99, "segregation_energy_eV": {"r2SCAN": -1.666, "HSE06": -1.574, "PBEsol": -1.443}, "r2SCAN": {"without_the_guest": {"neighbours_ang": "1 As at 2.462, 2 As at 2.484, 1 Al at 2.539"}, "neighbours_ang": "3 As at 2.109, 1 Al at 2.122", "move_off_the_site_ang": 0.02, "gap_on_a_mesh_that_misses_the_band_edges_eV": 0.9}}, {"height_ang": -3.05, "segregation_energy_eV": {"r2SCAN": -0.017, "HSE06": 0.03, "PBEsol": 0.0}, "r2SCAN": {"without_the_guest": {"neighbours_ang": "2 As at 2.451, 1 As at 2.470, 1 As at 2.492"}, "neighbours_ang": "2 As at 2.113, 1 As at 2.119, 1 As at 2.142", "move_off_the_site_ang": 0.03, "gap_on_a_mesh_that_misses_the_band_edges_eV": 0.62}}, {"height_ang": -5.09, "segregation_energy_eV": {"r2SCAN": -0.155}, "r2SCAN": {"without_the_guest": {"neighbours_ang": "1 As at 2.444, 3 As at 2.457"}, "neighbours_ang": "1 As at 2.097, 1 As at 2.103, 2 As at 2.122", "move_off_the_site_ang": 0.01, "gap_on_a_mesh_that_misses_the_band_edges_eV": 0.71}}, {"height_ang": -7.07, "segregation_energy_eV": {"r2SCAN": 0.111}, "r2SCAN": {"without_the_guest": {"neighbours_ang": "2 As at 2.458, 2 As at 2.467"}, "neighbours_ang": "2 As at 2.114, 2 As at 2.122", "move_off_the_site_ang": 0.02, "gap_on_a_mesh_that_misses_the_band_edges_eV": 0.65}}, {"height_ang": 9.09, "role": "the reference", "stands_at_eV": 0.0, "r2SCAN": {"without_the_guest": {"neighbours_ang": "2 As at 2.453, 2 As at 2.460"}, "neighbours_ang": "2 As at 2.104, 2 As at 2.125", "move_off_the_site_ang": 0.02, "gap_on_a_mesh_that_misses_the_band_edges_eV": 0.76}}], "clean_fault_r2SCAN": {"energy_mJ_per_m2": 978, "expansion_along_the_normal_ang": 0.1, "volume_for_each_site_ang3": 23.02}, "perfect_crystal_r2SCAN": {"space_group": "F-43m (216)", "unstrained_cell_to_which_the_indices_refer": {"a_ang": 5.679, "b_ang": 5.679, "c_ang": 5.679, "alpha": 90.0, "beta": 90.0, "gamma": 90.0}, "bulk_modulus_at_fixed_shape_and_sites_GPa": 76, "unstrained_gap_eV": 1.81}, "structures_r2SCAN": {"about": "The atoms are those nearest the guest, in Å from it, with z along the fault's normal.", "cell_ang": [[0.0, 11.358, 0.0], [-12.047, 0.0, 0.0], [0.0, 0.0, 36.341]], "at_a_height_of_-0.99_ang": ["C 0.000 0.000 0.000", "As 0.000 -1.129 -1.780", "As 1.735 1.198 -0.095", "As -1.735 1.198 -0.095", "Al 0.000 -1.331 1.653", "As -1.952 2.534 1.990", "As 1.953 2.534 1.990", "Al 2.016 -2.659 -1.994", "Al -2.015 -2.659 -1.994", "As 0.000 -0.301 3.911", "Al 3.992 -0.083 -0.014", "Al -3.992 -0.083 -0.014", "Al 0.000 0.143 -3.997", "As 1.929 -2.934 1.957", "As -1.930 -2.934 1.957", "Al 1.924 2.890 -2.059", "Al -1.924 2.890 -2.059", "Al 0.000 4.073 1.949"], "at_the_reference": ["C 0.000 0.000 0.000", "As 0.000 1.209 -1.723", "As 0.000 1.209 1.723", "As 1.737 -1.225 0.000", "As -1.737 -1.225 0.000", "Al 0.000 -0.056 -3.915", "Al 0.000 -0.056 3.915", "Al 1.997 2.768 -1.937", "Al 1.997 2.768 1.937", "Al -1.997 2.768 -1.937", "Al -1.997 2.768 1.937", "Al 1.934 -2.778 -2.007", "Al 1.934 -2.778 2.007", "Al -1.934 -2.778 -2.007", "Al -1.934 -2.778 2.007", "Al 3.970 0.043 0.000", "Al -3.970 0.043 0.000"]}, "notes_on_the_results": {"doubts": ["The two farthest sites differ by 0.111 eV, or 7% of the largest energy near the fault, so the reference is that uncertain."]}, "run_times": ["r²SCAN relaxation of the perfect crystal, in the DFT code (2 atoms): 7 s on 8 vCPUs (AMD EPYC).", "a search of a boundary's structures on the learned potential PET-MAD (36 atoms): 32 s on 16 vCPUs (AMD EPYC).", "r²SCAN relaxation of a fault, with single points of it and of the perfect crystal, in the DFT code (36 atoms): 266 s on 16 vCPUs (AMD EPYC).", "a search of a guest's sites and forms on the learned potential PET-MAD (216 atoms): 128 s on 16 vCPUs (AMD EPYC).", "r²SCAN runs of the wide cell without a guest, in the DFT code, 2 runs (216 atoms): 37 to 139 s each on 16 vCPUs (AMD EPYC, AMD EPYC 9755).", "r²SCAN relaxation and single point of a guest at one site, in the DFT code, 5 runs (216 atoms): 451 to 956 s each on 16 vCPUs (AMD EPYC, Intel Xeon).", "HSE06 single points on r²SCAN's structures, in the DFT code (216 atoms): 92 s on one H100.", "PBEsol search for the perfect crystal's volume, in the DFT code (2 atoms): 4 s on 8 vCPUs (AMD EPYC).", "PBEsol single points on r²SCAN's structures, in the DFT code, 3 runs (216 atoms): 413 to 573 s each on 16 vCPUs (AMD EPYC 9755, Intel Xeon 6975P-C)."]}